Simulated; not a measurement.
{"material": "amorphous Si₄₁Al₃₁Y₂₈ oxide", "family": "silicate, aluminate and oxynitride glasses", "design": {"Al": 31, "Mg": 0, "Sr": 0, "La": 0, "Y": 28, "Sc": 0, "Ta": 0, "Ti": 0, "nitrogen": 0}, "nominal_atomic_percent": {"Si": 15.16, "Al": 11.46, "Y": 10.35, "O": 63.03}, "method": "One small cell of this glass, which a learned potential quenched from the melt. r²SCAN in the DFT code relaxed the atoms without spin, in a cell whose volume the potential had set, and HSE06 was run on the result. A gap lies between a cell's highest filled and lowest empty levels at Γ, so tail and defect states count. The formation energy is from the elements' crystals and O₂ and N₂ molecules, with no correction. The quench is many orders of magnitude faster than any real melt's, and the glass has no hydrogen or pores, so a deposited film may be denser or lighter. This composition may crystallise or unmix when it is really melted.", "check_against_measurements": "None of these values has been checked against measurements.", "atoms_in_the_cell": {"Al": 9, "O": 51, "Si": 12, "Y": 9}, "shows_crystalline_order": false, "formation_energy_ev_per_atom": -3.243, "r2scan_gap_ev": 4.869, "hse06_gap_ev": 5.942, "relaxation": {"converged": true, "steps": 11, "energy_change_ev": -0.177, "largest_force_left_ev_per_angstrom": 0.033}, "structure_from_the_learned_potential": {"cubic_cell_side_angstrom": 10.286, "positions_angstrom": {"Al": [[5.445, 1.854, 6.693], [1.396, 5.76, 4.696], [7.858, 5.517, 0.366], [8.167, 5.117, 5.137], [6.149, 9.086, 2.887], [2.995, 9.406, 9.795], [8.17, 4.283, 7.823], [7.48, 1.222, 4.542], [5.846, 5.786, 2.702]], "O": [[3.782, 2.487, 6.265], [8.869, 1.159, 5.637], [1.342, 9.255, 5.953], [0.092, 7.901, 7.923], [5.332, 7.498, 2.777], [6.629, 7.849, 6.105], [4.457, 0.096, 9.879], [9.74, 5.456, 4.264], [1.781, 8.821, 2.302], [7.667, 8.825, 2.111], [3.638, 7.985, 0.288], [1.256, 6.111, 6.459], [1.653, 0.095, 0.192], [9.337, 1.813, 0.539], [2.346, 1.711, 4.203], [5.123, 0.019, 2.156], [10.265, 3.228, 2.711], [0.285, 0.622, 2.448], [4.657, 5.959, 6.28], [3.202, 3.787, 8.762], [7.454, 9.694, 9.923], [9.169, 2.547, 8.052], [4.278, 9.155, 5.275], [5.937, 0.194, 6.923], [6.865, 5.16, 3.99], [8.828, 3.723, 6.006], [9.058, 5.346, 1.598], [9.491, 5.4, 8.082], [2.321, 4.172, 4.853], [4.928, 8.023, 7.738], [9.88, 8.898, 0.741], [5.934, 6.065, 8.68], [8.13, 1.661, 2.985], [1.265, 3.698, 0.276], [2.452, 7.155, 4.373], [2.378, 9.076, 8.201], [6.643, 9.856, 4.472], [1.585, 5.975, 9.053], [4.319, 4.924, 3.109], [0.149, 0.308, 8.048], [6.205, 2.319, 5.135], [7.207, 5.448, 6.642], [7.671, 4.16, 9.542], [6.245, 5.389, 1.075], [1.304, 5.447, 2.726], [0.961, 2.457, 6.438], [3.496, 1.939, 1.338], [6.212, 2.811, 7.941], [7.886, 7.245, 10.277], [5.912, 2.106, 0.453], [3.328, 5.137, 0.687]], "Si": [[4.762, 1.039, 0.927], [0.788, 9.73, 1.419], [9.579, 2.324, 6.454], [8.281, 8.69, 0.64], [5.929, 6.643, 7.108], [0.873, 9.284, 7.517], [2.311, 4.686, 9.767], [9.483, 1.845, 2.165], [2.32, 2.66, 5.515], [0.466, 6.313, 7.887], [5.819, 9.264, 5.853], [10.045, 4.877, 2.709]], "Y": [[2.417, 9.786, 4.191], [5.274, 4.113, 9.672], [0.779, 1.937, 9.33], [2.548, 3.495, 2.362], [5.673, 8.057, 9.754], [3.117, 7.599, 6.511], [4.99, 4.245, 5.051], [3.117, 6.921, 2.167], [7.551, 1.588, 9.413]]}}, "structure_relaxed_by_dft": {"cubic_cell_side_angstrom": 10.286, "positions_angstrom": {"Al": [[5.406, 1.838, 6.69], [1.4, 5.758, 4.698], [7.865, 5.553, 0.362], [8.155, 5.099, 5.133], [6.161, 9.052, 2.949], [2.98, 9.43, 9.812], [8.242, 4.294, 7.819], [7.41, 1.174, 4.578], [5.849, 5.781, 2.717]], "O": [[3.728, 2.438, 6.271], [8.833, 1.133, 5.642], [1.335, 9.215, 5.977], [0.066, 7.878, 7.93], [5.291, 7.479, 2.815], [6.756, 7.806, 6.018], [4.433, 0.145, 9.852], [9.726, 5.451, 4.269], [1.784, 8.843, 2.312], [7.673, 8.734, 2.161], [3.668, 8.006, 0.263], [1.287, 6.115, 6.458], [1.631, 0.115, 0.21], [9.238, 1.826, 0.551], [2.315, 1.69, 4.2], [5.22, 10.243, 2.074], [10.204, 3.229, 2.7], [0.243, 0.641, 2.438], [4.733, 5.989, 6.239], [3.299, 3.921, 8.722], [7.426, 9.708, 9.996], [9.128, 2.529, 8.042], [4.255, 9.163, 5.316], [6.017, 0.23, 6.964], [6.831, 5.13, 4.018], [8.815, 3.709, 6.001], [9.068, 5.386, 1.599], [9.609, 5.322, 8.115], [2.34, 4.16, 4.873], [5.087, 8.203, 7.525], [9.871, 8.908, 0.75], [5.892, 6.189, 8.627], [8.075, 1.629, 3.015], [1.324, 3.69, 0.205], [2.48, 7.135, 4.371], [2.377, 9.017, 8.224], [6.57, 9.841, 4.534], [1.652, 6.033, 9.052], [4.314, 4.896, 3.089], [0.168, 0.28, 8.055], [6.165, 2.325, 5.147], [7.276, 5.45, 6.678], [7.659, 4.228, 9.498], [6.261, 5.422, 1.082], [1.299, 5.429, 2.746], [0.916, 2.443, 6.403], [3.547, 1.906, 1.425], [6.136, 2.813, 7.942], [7.889, 7.273, 10.237], [5.92, 2.119, 0.439], [3.325, 5.15, 0.706]], "Si": [[4.8, 1.031, 0.931], [0.772, 9.742, 1.439], [9.544, 2.301, 6.44], [8.27, 8.681, 0.679], [6.034, 6.645, 7.031], [0.877, 9.249, 7.541], [2.359, 4.718, 9.74], [9.408, 1.838, 2.181], [2.287, 2.638, 5.506], [0.517, 6.311, 7.893], [5.786, 9.185, 6.019], [10.038, 4.885, 2.713]], "Y": [[2.404, 9.77, 4.238], [5.313, 4.167, 9.65], [0.643, 1.925, 9.383], [2.563, 3.492, 2.319], [5.687, 8.147, 9.67], [3.152, 7.572, 6.503], [4.917, 4.224, 5.047], [3.129, 6.935, 2.144], [7.445, 1.531, 9.336]]}}, "run_times": ["a learned potential's quench at 7 K/ps in LAMMPS, 4 melts to a run, 4 runs (403 atoms): 3,562 to 3,605 s each on 4 vCPUs (AMD EPYC).", "a learned potential's quench of 6 small cells in LAMMPS (81 atoms): 175 s on 4 vCPUs (Intel Xeon).", "r²SCAN relaxation, 6 runs (79 to 81 atoms): 21 to 108 s each on 16 vCPUs (AMD EPYC, Intel Xeon).", "r²SCAN single point, 6 runs (79 to 81 atoms): 5 to 12 s each on 16 vCPUs (AMD EPYC).", "HSE06 single point, 6 runs (79 to 81 atoms): 11 to 25 s each on 16 vCPUs (AMD EPYC)."]}